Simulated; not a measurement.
{"formula": "NaTm(SeO4)2", "space_group": "P-1", "property": "band gap", "method": {"name": "HSE06, without phonons or spin–orbit coupling", "program": "our DFT code"}, "notes": ["Real 4f levels can lie within the gap, and absorb light below it.", "The remaining notes are on the crystal's structure and ground state.", "Tm is calculated as trivalent, with its 4f electrons held in the core, so their moment and levels are left out. Its PAW file is pslibrary's, regenerated with an added f projector that was set by agreement with VASP."], "values": {"band_gap_eV": 5.63, "gap_type": "direct", "valence_top_at": "Γ", "conduction_bottom_at": "Γ", "least_direct_gap_eV": 5.63}, "structure": {"cell": {"a": 6.629, "b": 6.846, "c": 7.03, "alpha": 79.61, "beta": 83.41, "gamma": 89.61}, "sites": [["Na", "2i", 0.0716, 0.1846, 0.2591], ["Tm", "2i", 0.3356, 0.6831, 0.3259], ["Se", "2i", 0.1248, 0.3062, 0.7265], ["Se", "2i", 0.4395, 0.7846, 0.7953], ["O", "2i", 0.0094, 0.8501, 0.3652], ["O", "2i", 0.0413, 0.5128, 0.2789], ["O", "2i", 0.2, 0.2162, 0.9334], ["O", "2i", 0.2824, 0.7791, 0.631], ["O", "2i", 0.3047, 0.785, 0.0053], ["O", "2i", 0.3359, 0.3827, 0.5767], ["O", "2i", 0.4154, 0.0156, 0.2713], ["O", "2i", 0.4145, 0.4096, 0.1918]], "relaxed_in": "r²SCAN", "starting_structure": "a guess, made by putting other elements into another crystal's structure, and relaxing or resizing it with learned potentials"}, "ground_state": {"method": "r²SCAN", "program": "our DFT code", "energy_above_hull_meV_per_atom": 0, "band_gap_eV": 4.3, "magnetic_order_without_4f_moments": "none"}, "notes_on_the_results": {"on_the_method": {"known_error": "In our tests on crystals other than halides to which it gave 4 to 6 eV, HSE06 missed 14 measured band gaps by 0.4 eV on average, nearly always too narrow, and 28 edges of absorption by as much, either way."}}, "run_times": {"this_property": ["Our DFT code, HSE06 single point with band energies (24 atoms, 3×3×3 k-mesh, bands at 1 k-point): 75 s on 16 vCPUs (AMD EPYC)."]}}